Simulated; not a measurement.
{"series": "Ions by the loss of Cl from TiCl₃₋ₙ(OMe)ₙ, in the gas", "what_changes": "the number of Cl ligands that OMe replaces, n", "about": "These values are gathered from the members' own records, and the series may have further members that aren't given here. A pair of members is compared in the methods that have both. The methods disagree on it if two put it in opposite orders, each by more than any stated margin, and it's otherwise too close to tell if one is within that margin. Signs are counted likewise. A percentage is null where the mean size is within the margin. Agreement between methods doesn't show that they're right.", "quantities": [{"quantity": "the threshold at 0 K of dissociative attachment, with the electron on what is lost, in eV", "methods_and_checks": ["A threshold is the least energy that an electron has to bring for the parts at rest, with no barrier or resonance calculated, and a negative one means that the step gives out energy. Single points in PySCF, in a triple-zeta basis with diffuse functions (quadruple zeta for CCSD(T)), on ωB97X-D3(BJ) structures, with a shared spin–orbit shift and, unless the value is vertical, zero-point energy. A member may never have been made. Each ion has the lowest form that any start reached. Other isomers weren't searched for, and may lie lower. Thresholds of attachment aren't checked against measurements."], "members": [{"member": "e⁻ + TiCl3 → TiCl2 + Cl⁻", "ωB97M-V": 0.8, "PBE0-D3(BJ)": 0.94, "r²SCAN-D4": 1.13, "B2GP-PLYP-D3(BJ)": 0.96, "CCSD(T)": 1.04}, {"member": "e⁻ + TiCl(OMe)2 → Ti(OMe)2 + Cl⁻", "ωB97M-V": 1.31, "PBE0-D3(BJ)": 1.35, "r²SCAN-D4": 1.45, "B2GP-PLYP-D3(BJ)": 1.39, "CCSD(T)": 1.48}], "agreement": {"margin": 0.05, "all methods": {"on_each_member's_sign": {"agree": 2, "disagree": 0}, "on_each_pair's_order": {"agree": 1, "disagree": 0}}, "PBE0-D3(BJ) against ωB97M-V": {"on_each_member's_sign": {"agree": 2, "disagree": 0}, "on_each_pair's_order": {"agree": 1, "disagree": 0}, "mean_difference": 0.09, "mean_absolute_difference_as_percent_of_the_mean_size": 8.5, "mean_absolute_difference_in_changes_between_members_as_percent_of_their_mean_size": 19.6}, "r²SCAN-D4 against ωB97M-V": {"on_each_member's_sign": {"agree": 2, "disagree": 0}, "on_each_pair's_order": {"agree": 1, "disagree": 0}, "mean_difference": 0.235, "mean_absolute_difference_as_percent_of_the_mean_size": 22.3, "mean_absolute_difference_in_changes_between_members_as_percent_of_their_mean_size": 37.3}, "B2GP-PLYP-D3(BJ) against ωB97M-V": {"on_each_member's_sign": {"agree": 2, "disagree": 0}, "on_each_pair's_order": {"agree": 1, "disagree": 0}, "mean_difference": 0.12, "mean_absolute_difference_as_percent_of_the_mean_size": 11.4, "mean_absolute_difference_in_changes_between_members_as_percent_of_their_mean_size": 15.7}, "CCSD(T) against ωB97M-V": {"on_each_member's_sign": {"agree": 2, "disagree": 0}, "on_each_pair's_order": {"agree": 1, "disagree": 0}, "mean_difference": 0.205, "mean_absolute_difference_as_percent_of_the_mean_size": 19.4, "mean_absolute_difference_in_changes_between_members_as_percent_of_their_mean_size": 13.7}}}]}